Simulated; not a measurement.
{"material": "amorphous As₃₇Ga₈Te₅₅", "family": "chalcogenide glasses", "design": {"Ge": 0, "As": 37, "Sb": 0, "Si": 0, "Ga": 8, "chalcogens": {"Te": 100}}, "nominal_atomic_percent": {"As": 37, "Ga": 8, "Te": 55.0}, "method": "One small cell of this glass, which a learned potential quenched from the melt. r²SCAN-D3 in the DFT code relaxed the atoms without spin, in a cell whose volume the potential had set, and HSE06 was run on the result. A gap lies between a cell's highest filled and lowest empty levels at Γ. The gap without tail states leaves about four orbitals per hundred atoms out of each band. The formation energy is from the elements' crystals, with no correction. The quench is many orders of magnitude faster than any real melt's, and the glass has no hydrogen or pores, so a deposited film may be denser or lighter. This composition may crystallise or unmix when it is really melted. In tests r²SCAN-D3 lowered the potential's resting cells by 20 to 75 meV/atom, so the potential's structures are approximate.", "check_against_measurements": "None of these values has been checked against measurements.", "atoms_in_the_cell": {"As": 30, "Ga": 6, "Te": 44}, "shows_crystalline_order": false, "formation_energy_ev_per_atom": 0.028, "r2scan_gap_ev": 0.648, "r2scan_gap_without_tail_states_ev": 1.068, "hse06_gap_ev": 0.895, "hse06_gap_without_tail_states_ev": 1.408, "relaxation": {"converged": true, "steps": 11, "energy_change_ev": -1.979, "largest_force_left_ev_per_angstrom": 0.03}, "structure_from_the_learned_potential": {"cubic_cell_side_angstrom": 13.739, "positions_angstrom": {"As": [[6.065, 9.261, 9.016], [10.247, 3.472, 0.894], [7.06, 10.588, 12.802], [4.739, 8.294, 3.515], [10.43, 5.434, 8.027], [1.374, 6.521, 11.063], [9.624, 7.078, 0.225], [4.351, 5.844, 6.676], [0.235, 7.243, 8.947], [7.39, 11.894, 6.476], [3.212, 8.666, 1.573], [12.295, 3.809, 8.352], [4.738, 10.683, 4.354], [1.77, 12.825, 11.699], [5.958, 2.951, 8.445], [1.497, 12.781, 4.946], [10.443, 9.817, 5.963], [11.366, 4.257, 2.996], [2.639, 11.353, 3.242], [3.803, 6.444, 10.356], [8.936, 12.131, 8.419], [5.376, 11.328, 7.809], [0.316, 5.298, 7.304], [11.332, 5.347, 13.361], [1.422, 10.611, 10.527], [5.194, 10.156, 11.192], [1.257, 9.247, 3.003], [3.229, 0.259, 1.614], [7.963, 9.609, 5.798], [9.202, 3.082, 5.892]], "Ga": [[13.123, 12.31, 7.979], [2.433, 5.465, 3.579], [2.917, 2.746, 5.595], [8.058, 10.037, 3.326], [8.744, 9.334, 11.569], [11.188, 11.186, 0.859]], "Te": [[10.856, 12.444, 6.511], [3.575, 8.348, 8.562], [5.764, 13.035, 9.78], [10.678, 9.948, 3.148], [10.993, 0.586, 3.095], [9.724, 13.32, 0.656], [9.16, 3.674, 11.085], [1.756, 7.587, 5.008], [10.6, 1.382, 10.312], [3.9, 12.588, 13.223], [6.376, 3.024, 11.068], [2.822, 0.02, 9.407], [0.91, 3.392, 4.086], [3.725, 0.266, 5.693], [8.168, 1.617, 7.846], [8.515, 1.287, 4.078], [3.069, 2.922, 11.775], [6.614, 1.904, 0.773], [6.898, 8.046, 2.061], [1.177, 10.889, 6.704], [9.546, 5.887, 4.012], [4.766, 4.349, 4.419], [0.295, 3.547, 11.884], [6.659, 5.397, 7.822], [1.177, 8.82, 12.424], [8.137, 12.767, 11.867], [2.681, 4.024, 7.986], [11.048, 9.154, 12.869], [7.798, 4.349, 1.32], [2.723, 6.131, 1.067], [0.383, 0.985, 8.294], [12.437, 1.298, 12.417], [9.329, 9.594, 9.041], [11.583, 6.823, 9.953], [0.076, 11.636, 0.724], [11.729, 2.304, 6.256], [12.733, 6.082, 1.707], [4.921, 7.761, 12.349], [8.129, 6.761, 11.813], [3.88, 2.814, 0.794], [0.574, 0.508, 1.529], [6.399, 11.977, 2.757], [12.617, 11.189, 10.276], [11.466, 6.662, 5.921]]}}, "structure_relaxed_by_dft": {"cubic_cell_side_angstrom": 13.739, "positions_angstrom": {"As": [[6.026, 9.316, 8.877], [9.701, 3.53, 0.961], [7.15, 10.659, 12.665], [4.754, 8.348, 3.476], [10.551, 5.424, 8.053], [1.489, 6.556, 11.008], [9.419, 7.093, 0.061], [4.27, 5.858, 6.596], [0.327, 7.28, 8.894], [7.544, 11.846, 6.351], [3.188, 8.734, 1.619], [12.385, 3.834, 8.433], [4.888, 10.737, 4.259], [1.796, 12.862, 11.695], [5.973, 2.864, 8.6], [1.583, 12.782, 5.011], [10.622, 9.831, 5.822], [10.922, 4.156, 3.071], [2.695, 11.373, 3.303], [3.88, 6.438, 10.237], [8.979, 12.205, 8.337], [5.416, 11.368, 7.571], [0.322, 5.329, 7.276], [10.972, 5.202, 13.351], [1.853, 10.717, 10.438], [5.309, 10.504, 10.978], [1.285, 9.32, 3.118], [3.241, 13.715, 1.768], [8.136, 9.523, 5.787], [9.207, 3.091, 6.006]], "Ga": [[13.108, 12.171, 7.952], [2.341, 5.422, 3.506], [2.849, 2.672, 5.337], [8.077, 9.924, 3.335], [8.808, 9.48, 11.387], [11.235, 11.33, 1.038]], "Te": [[10.866, 12.522, 6.434], [3.624, 8.342, 8.437], [5.88, 12.935, 9.633], [10.733, 9.636, 3.058], [11.403, 0.61, 3.248], [9.632, 13.332, 0.681], [9.031, 3.766, 11.115], [1.582, 7.459, 5.004], [10.654, 1.543, 10.598], [3.884, 12.487, 13.259], [6.41, 2.937, 11.225], [2.762, 0.095, 9.343], [0.84, 3.28, 3.849], [3.811, 0.3, 5.692], [8.186, 1.592, 7.943], [8.833, 1.328, 3.995], [2.828, 2.494, 11.967], [6.381, 2.042, 1.542], [6.81, 8.128, 1.889], [1.2, 10.852, 6.67], [9.156, 5.896, 4.064], [4.729, 4.311, 4.418], [0.328, 3.577, 12.082], [6.532, 5.348, 7.912], [1.766, 8.873, 12.341], [8.397, 12.838, 11.911], [2.629, 4.053, 7.823], [10.979, 9.165, 12.989], [7.368, 4.712, 1.49], [2.846, 6.199, 1.076], [0.131, 0.845, 8.613], [12.248, 1.556, 12.839], [9.867, 9.788, 8.989], [11.618, 6.928, 9.883], [0.078, 11.56, 0.594], [11.737, 2.351, 6.349], [12.475, 5.789, 1.701], [4.881, 7.961, 12.233], [7.891, 6.943, 11.604], [3.718, 2.675, 1.011], [0.614, 0.375, 1.625], [6.532, 11.962, 2.573], [12.907, 10.63, 10.075], [11.215, 6.686, 5.804]]}}, "run_times": ["a learned potential's quench at 0.5 K/ps in LAMMPS, 4 melts to a run, 4 runs (400 atoms): 5,385 to 5,628 s each on 4 vCPUs (AMD EPYC, Intel Xeon).", "a learned potential's quench of 6 small cells in LAMMPS (80 atoms): 186 s on 4 vCPUs (Intel Xeon).", "r²SCAN-D3 relaxation, 6 runs (80 atoms): 170 to 1,170 s each on 16 vCPUs (AMD EPYC).", "r²SCAN-D3 single point, 6 runs (80 atoms): 10 to 23 s each on 16 vCPUs (AMD EPYC).", "HSE06 single point, 6 runs (80 atoms): 28 to 42 s each on 16 vCPUs (AMD EPYC)."]}